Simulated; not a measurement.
{"formula": "Ra2CaPaO6", "space_group": "C2/m", "property": "magnetic ground state among collinear orders", "method": {"name": "r²SCAN", "program": "dft", "known_error": "On oxides and halides that come out as metals without a U in our tests, it told rightly whether a magnet has a net moment or is an antiferromagnet in 25 of 44, and gave moments to 32 of 38 that have no magnetic order."}, "notes": ["The moments are spins alone, and a site's is that within a sphere whose radius is about 0.4 of its atom's shortest bond.", "A label such as O1 counts that element's sites, in the structure's order.", "The values with spin–orbit coupling rest on a further run, with no atom moved and the spins started along c. All the others leave it out.", "Nearly all the compounds of Ra from which the hull is built are copies of like elements' compounds, so a missing competing phase is likelier than usual.", "Few compounds of Pa have been made, so a missing competing phase is likelier than usual.", "Without a U, r²SCAN can turn an insulating oxide or halide with moments into a metal.", "r²SCAN can give a metal moments that are too large, or that the real one lacks, and can choose the wrong order."], "caution": "Some of these results are doubtful; see the notes after them.", "structure": {"cell": {"a": 10.856, "b": 6.216, "c": 6.319, "beta": 125.43}, "sites": [["Ra", "4i", 0.2517, 0, 0.7549], ["Ca", "2a", 0, 0, 0], ["Pa", "2d", 0, 0.5, 0.5], ["O", "4i", 0.26, 0, 0.316], ["O", "8j", 0.0311, 0.2602, 0.7715]], "relaxed_in": "r²SCAN", "starting_structure": "a guess, made by putting other elements into another crystal's structure, with its cell estimated from like compounds, by learned potentials and a fit to DFT's volumes"}, "values": {"magnetic_order": "ferromagnetic", "kind_of_order_is_decided_in_this_method": false, "net_moment_μB_per_formula_unit": 1.0, "magnetisation_T": 0.067, "site_moments_μB": {"Pa": 0.06, "O1": 0.15, "O2": 0.15}, "spin_polarisation_at_fermi_level_percent": -99, "whole_band_gap_of_the_insulating_spin_eV": 4.07, "with_spin_orbit": {"sizes_of_spin_moments_μB": {"O": 0.07}, "net_spin_moment_μB_per_formula_unit": 0.44}, "without_it_on_the_same_k_points": {"sizes_of_spin_moments_μB": {"O": 0.15}, "net_spin_moment_μB_per_formula_unit": 1.0}, "list_of_orders": [{"order": "parallel spins", "energy_meV_per_magnetic_atom": 0}, {"order": "no moments", "energy_meV_per_magnetic_atom": 8.1}]}, "ground_state": {"method": "r²SCAN", "program": "dft", "energy_above_hull_meV_per_atom": 6}, "notes_on_the_results": {"notes": ["By their coarse meshes of k-points, the list's energies can be several meV off.", "The polarisation is averaged over about 0.1 eV, and is negative since it favours the minority spin.", "The crystal's relaxation began in space group P2_1/c with 20 atoms in the primitive cell, and ended within 0.03 Å of the higher symmetry of space group C2/m.", "The magnetic order is undecided, since a rougher run with opposed spins, which are slight within the atomic spheres, ended near or below parallel spins and wasn't followed up. The values are for the lowest of the other states.", "No state is clearly lower than this one, of those found from 17 collinear starts. The list's distances and energies, per O, are from rougher runs with fewer k-points, on the structure relaxed from parallel spins. With the two compared states relaxed and with the full k-points, the best other state lies 7.8 meV per O higher. One rougher run, whose opposed spins are slight within the atomic spheres, ended 2.8 meV per O above parallel spins, and isn't counted among the other states. So parallel spins may lead by less or not at all.", "It is a half-metal, with its gap in the majority spin.", "Spin–orbit coupling takes the ground state's density of states at the Fermi level from 0.57 to 0.74 per eV per atom. So large a change may come from a sharp peak, and is then unreliable."]}}